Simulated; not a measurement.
{"material": "P6/mmm LaGa₂(10-12) on P4/nmm SrHBr(001)", "family": "metals on semiconductors and insulators", "design": {"substrate": "SrHBr", "film": "LaGa2", "fit": 1}, "method": "One abrupt interface between two stoichiometric slabs in vacuum, at 0 K, with the film strained to the substrate. Indices are on the axes of each space group's standard setting. Each crystal was relaxed beforehand in r²SCAN+rVV10 in VASP. The learned potential PET-MAD ranked its faces and endings, and with D3 chose the arrangement, and but for magnetic metals and some other magnets set the film's thinning and inner displacements and each slab's far face, which DFT holds as they are. r²SCAN+rVV10 in our DFT code (PAW, 480 eV, dipole correction) relaxed up to 6 Å on each side of the interface, and the same atoms of each slab alone, for up to three pairs of endings. The values are those of the pair with the highest work of separation less the cost of its two cuts, which is the potential's less what the bare slabs gain in DFT. Band edges are those of the unstrained bulk crystals in HSE06, plus any spin–orbit shift from r²SCAN in VASP, lined up by the atoms' potentials in each slab's middle, and followed to the interface along any field there.", "check_against_measurements": {"summary": "The barriers were compared with published measurements on 249 pairs, whatever face was measured and with a pair's two barriers related by its measured gap, and were 0.45 eV off for electrons and 0.53 for holes (root mean square), with the largest misses on wide gaps. Their differences between two substrates under one metal beat predicting none, though for electrons only narrowly without the gaps of over 5 eV, but those between two metals on one substrate didn't: they were 0.44 eV off against 0.38, though 70% of those measured at 0.2 eV or more had the right sign. The works were compared with those of 62 pairs, mostly from liquid drops on ceramics or glass and then raised by 28% (the median by which the solid metals' calculated surface energies exceed their liquids' measured surface tensions), and were 0.76 J/m² too high on average, most of all on nitrides, SiC and diamond, and their differences were worse than predicting none (1.04 against 0.54 J/m²). The dipole is unchecked. Where two metals' barriers were calculated to differ by 0.65 eV or more, the measured difference was typically a third of that, so a ranking of metals is the calculation's, and may not hold in real contacts. The 25 electron barriers that were calculated at 0.6 eV or less, with 1.5 eV or more for holes, were 0.5 eV too low on average. About a fifth of the library was added after this comparison: most of its magnets, ordered alloys and semimetals, every crystal of over 24 atoms, and those with Pr, Nd or a noble gas. Eleven electron barriers with those metals, seven of them Cr's, were then 0.77 eV off, or 0.43 without Cr on BN, which was 2.2 eV too low. Three more were stopped unfinished.", "properties": {"electron barrier": {"bar": "missed, with an error in a change of substrate of 0.63 eV, against a bar of 0.40 and 1.31 for predicting no change", "least_change_taken_as_resolved": "0.65 eV"}, "hole barrier": {"bar": "missed, with an error in a change of substrate of 0.80 eV, against a bar of 0.40 and 1.71 for predicting no change", "least_change_taken_as_resolved": "0.8 eV"}}, "failed": {"a barrier's change between two metals on one substrate": "an error of 0.44 eV, against a bar of 0.40 and 0.38 for predicting no change", "work of separation": "an error in a change of 1.04 J/m², against a bar of 0.45 and 0.54 for predicting no change"}}, "known_limit": "Against measurements of liquid metals on crystals with a gap, this method's works of separation did worse than predicting no change. They are those of ideal, clean faces, and can be many times the measured ones, above all on diamond, SiC and nitrides.", "warnings": ["Nothing tests how far the two crystals would react in time, or whether this interface could be grown. Other faces, endings or oxygen contents can give very different values."], "substrate": {"formula": "SrHBr", "space_group": "P4/nmm", "lattice_lengths_A": [4.213, 4.213, 7.243], "face": "(001)", "cells_in_the_ending": 1, "outer_planes_before_relaxing": "Br, Sr at 1.2 Å, H₂ at 2.5 Å", "on_the_relaxed_bare_face": "each element's outermost atom lies at a depth of 0.0 Å for Br, 1.3 Å for Sr and 2.6 Å for H", "hse06_gap_eV": 4.78, "r2scan_rvv10_gap_without_spin_orbit_coupling_eV": 4.16, "spin_orbit_coupling_included": true, "bare_ionisation_energy_eV": 6.96, "bare_electron_affinity_eV": 2.19}, "film": {"formula": "LaGa2", "space_group": "P6/mmm", "lattice_lengths_A": [4.283, 4.283, 4.457], "face": "(10-12)", "cells_in_the_ending": 1, "outer_planes_before_relaxing": "La, Ga at 0.6 Å, Ga at 1.3 Å, La at 1.9 Å", "on_the_relaxed_bare_face": "each element's outermost atom lies at a depth of 0.0 Å for La and 0.6 Å for Ga", "note": "The lattice lengths are the unstrained crystal's, and the bare levels the strained film's.", "bare_work_function_eV": 2.67}, "fit": "1 cell of LaGa₂(10-12) on 2 of SrHBr(001), with [1-210] along [100], in 35.5 Å² and 57 atoms; the film is strained by −1.6% and −2.6% in the plane and +1.8% along its normal", "values": {"electron_barrier_eV": 0.67, "hole_barrier_eV": 4.1, "work_of_separation_J_per_m2": 0.49, "shortest_distance_across_A": 3.32, "interface_dipole_eV": -0.19}, "standard_errors": {"work_of_separation_J_per_m2": 0.02, "electron_barrier_eV": 0.36, "hole_barrier_eV": 0.36, "interface_dipole_eV": 0.4, "shortest_distance_across_A": 0.1}, "definitions": {"electron_barrier_eV": "The substrate's conduction edge less the Fermi level.", "hole_barrier_eV": "The Fermi level less the substrate's valence edge.", "work_of_separation_J_per_m2": "The energy to part the interface into two relaxed slabs, with the film still strained.", "shortest_distance_across_A": "The shortest distance between an atom of the substrate and one of the film.", "interface_dipole_eV": "How far joining raises the film's levels against the substrate's, from where a common vacuum level puts them.", "standard_errors": "Rough allowances for tied endings, a field in a slab, charge in r²SCAN's bands or a semimetal's gap on the k-mesh. They aren't statistical, and leave out the method's own error."}, "search": ["the learned potential PET-MAD, with D3's dispersion, relaxed 32 placings of 2 pairs of endings, and has a work of separation of 0.55 J/m² for this one", "SrHBr ends, before relaxing and in one cell of its face, in Br, Sr at 1.2 Å, H₂ at 2.5 Å", "LaGa₂ ends, before relaxing and in one cell of its face, in La, Ga at 0.6 Å, Ga at 1.3 Å, La at 1.9 Å"], "other_endings": ["in the same DFT with LaGa₂ ending in Ga, Ga at 0.6 Å, La at 1.3 Å, Ga at 1.9 Å, which ranks 0.02 J/m² behind: electron barrier 1.40 eV, hole barrier 3.38 eV, dipole +0.60 eV and work of separation 0.46 J/m², with a bare work function of 4.19 eV for LaGa₂ and La–Br nearest across (its joined cell's furthest atom, of Ga, moved 0.75 Å)", "another pair of endings ties with the first, in this ranking or in the potential's alone, so its values could have come first"], "bonding": "shortest distance across 3.32 Å (La–Br, the film's atom first); contacts within 1.17 times their covalent radii and 0.7 Å of both atoms' shortest: La–Br 14.1 per nm² at 3.32–3.76 Å, Ga–Sr 2.8 per nm² at 3.41 Å, La–Sr 2.8 per nm² at 3.79 Å", "structure": {"cell_A": [[4.213, 0.0, 0.0], [0.0, 8.426, 0.0], [0.0, 0.0, 48.0]], "symbols": "Br Sr H H Sr Br Br Sr H H Sr Br Br Sr H H Sr Br Br Sr H H Sr Br Br Sr H H Sr Br Br Sr H H Sr Br Ga Ga La Ga Ga La Ga Ga La Ga Ga La Ga Ga La Ga Ga La Ga Ga La", "substrate_atoms": 36, "positions_from_the_learned_potential_A": [[2.11, 0.0, 7.08], [0.0, 2.11, 8.36], [0.0, 0.0, 9.69], [2.1, 2.11, 9.69], [2.1, 0.0, 11.04], [0.0, 2.11, 12.22], [2.11, 0.0, 14.42], [0.0, 2.11, 15.58], [0.0, 0.0, 16.94], [2.11, 2.11, 16.94], [2.11, 0.0, 18.3], [0.0, 2.11, 19.46], [2.11, 0.0, 21.66], [0.0, 2.18, 22.74], [4.21, 0.06, 24.0], [2.1, 2.2, 24.21], [2.11, 0.01, 25.13], [4.21, 1.54, 27.1], [2.11, 4.22, 7.08], [0.0, 6.32, 8.36], [0.0, 4.22, 9.69], [2.1, 6.32, 9.69], [2.1, 4.22, 11.04], [0.0, 6.32, 12.22], [2.11, 4.21, 14.42], [0.0, 6.32, 15.58], [0.0, 4.21, 16.94], [2.11, 6.32, 16.94], [2.11, 4.21, 18.3], [0.0, 6.32, 19.46], [2.11, 4.21, 21.66], [0.0, 6.25, 22.8], [4.21, 4.13, 24.37], [2.1, 6.22, 24.15], [2.11, 4.16, 25.75], [4.21, 6.51, 26.52], [0.0, 7.85, 40.92], [2.11, 6.7, 40.36], [2.11, 1.35, 40.16], [2.11, 4.46, 39.3], [0.0, 3.38, 38.69], [0.01, 6.42, 38.07], [4.21, 1.11, 37.78], [2.11, 0.19, 36.9], [2.11, 3.28, 36.2], [2.11, 6.51, 35.62], [0.0, 5.47, 34.97], [0.0, 0.23, 34.32], [4.21, 3.34, 33.74], [2.1, 2.42, 32.91], [2.11, 5.53, 32.5], [2.1, 0.24, 31.85], [4.21, 7.73, 31.03], [4.21, 2.42, 30.35], [4.21, 5.46, 30.09], [2.1, 4.4, 29.29], [2.1, 7.47, 28.85]], "relaxed_positions_A": [[2.11, 0.0, 7.08], [0.0, 2.11, 8.36], [0.0, 0.0, 9.69], [2.1, 2.11, 9.69], [2.1, 0.0, 11.04], [0.0, 2.11, 12.22], [2.11, 0.0, 14.42], [0.0, 2.11, 15.58], [0.0, 0.0, 16.94], [2.11, 2.11, 16.94], [2.11, 0.0, 18.3], [0.0, 2.11, 19.46], [2.11, 0.0, 21.66], [-0.0, 2.17, 22.78], [4.21, 0.06, 23.99], [2.11, 2.19, 24.19], [2.11, 0.01, 25.16], [4.21, 1.64, 26.99], [2.11, 4.22, 7.08], [0.0, 6.32, 8.36], [0.0, 4.22, 9.69], [2.1, 6.32, 9.69], [2.1, 4.22, 11.04], [0.0, 6.32, 12.22], [2.11, 4.21, 14.42], [0.0, 6.32, 15.58], [0.0, 4.21, 16.94], [2.11, 6.32, 16.94], [2.11, 4.21, 18.3], [0.0, 6.32, 19.46], [2.11, 4.21, 21.66], [-0.0, 6.24, 22.88], [4.21, 4.12, 24.37], [2.11, 6.22, 24.15], [2.11, 4.12, 25.88], [4.21, 6.53, 26.51], [-0.0, 7.81, 41.01], [2.11, 6.66, 40.45], [2.11, 1.31, 40.25], [2.1, 4.42, 39.39], [-0.0, 3.34, 38.78], [0.0, 6.38, 38.16], [4.21, 1.07, 37.87], [2.1, 0.15, 37.0], [2.11, 3.24, 36.29], [2.1, 6.47, 35.71], [-0.0, 5.43, 35.07], [-0.0, 0.19, 34.42], [4.21, 3.4, 33.69], [2.11, 2.36, 33.08], [2.11, 5.55, 32.51], [2.11, 0.3, 31.81], [4.21, 7.69, 31.13], [4.21, 2.42, 30.41], [4.21, 5.48, 30.09], [2.11, 4.43, 29.27], [2.11, 7.57, 28.85]], "largest_force_eV_per_A": 0.027}, "run_times": ["structure search with the learned potential PET-MAD and D3 (57 atoms): 88 s on 16 vCPUs (Intel Xeon).", "r²SCAN+rVV10 potentials and edges of a bulk crystal in our DFT code (6 atoms): 4 s on 16 vCPUs (AMD EPYC).", "HSE06 band edges of a bulk crystal in our DFT code (6 atoms): 7 s on 16 vCPUs (AMD EPYC).", "r²SCAN+rVV10 relaxation of a slab in our DFT code, 5 runs (21 to 57 atoms): 22 to 132 s each on 16 vCPUs (AMD EPYC, Intel Xeon).", "r²SCAN+rVV10 single point of a slab in our DFT code, 5 runs (21 to 57 atoms): 24 to 90 s each on 16 vCPUs (AMD EPYC)."]}